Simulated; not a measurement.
{"formula": "AgSe2O5", "space_group": "C2/c", "property": "effective masses", "method": {"name": "r²SCAN+rVV10 without spin–orbit coupling or phonons, as the bare bands' conductivity masses, averaged over each edge's carriers at 300 K", "program": "The DFT code and BoltzTraP2 26.3.1", "known_error": "We have no test on magnets or on bands as narrow as its electrons', whose masses depend strongly on the functional, and whose real carriers often hop as small polarons."}, "notes": ["A carrier's mass is the harmonic mean over directions.", "The distance to the next band is the least at one k-point, among the states within 0.1 eV of the edge.", "The moments are held in their order, which a real crystal may have lost at 300 K. Another order, even of nearly the same energy, can halve or double a heavy mass.", "The remaining notes are on the crystal's structure and ground state.", "Without a U, the gap in r²SCAN+rVV10 of a compound with moments on an open d shell can be several times too narrow.", "r²SCAN+rVV10 can choose the wrong magnetic order, or give one to a crystal that really has none."], "caution": "Some of these results are doubtful; see the notes after them.", "structure": {"cell": {"a": 12.396, "b": 5.534, "c": 7.42, "beta": 110.56}, "sites": [["Ag", "4a", 0, 0, 0], ["Se", "8f", 0.1418, 0.4314, 0.3307], ["O", "4e", 0, 0.5765, 0.25], ["O", "8f", 0.1333, 0.2492, 0.1468], ["O", "8f", 0.1325, 0.2451, 0.5038]], "relaxed_in": "r²SCAN+rVV10", "starting_structure": "a guess, made by putting other elements into another crystal's structure, and relaxing or resizing it with learned potentials"}, "values": {"electron_mass_mₑ": 3.0, "electron_masses_by_direction_mₑ": {"at 12° from the normal to the ab plane": 1.8, "at 12° from a": 3.5, "along b": 7.0}, "electron_density_of_states_mass_mₑ": 4.6, "effective_density_of_conduction_states_at_300_K_per_cm3": 2.5e+20, "distance_to_the_next_conduction_band_of_its_spin_eV": 0.0, "hole_mass_mₑ": 1.8, "hole_masses_by_direction_mₑ": {"at 12° from c": 0.89, "at 12° from the normal to the bc plane": 3.0, "along b": 4.2}, "hole_density_of_states_mass_mₑ": 1.9, "effective_density_of_valence_states_at_300_K_per_cm3": 6.7e+19, "distance_to_the_next_valence_band_of_its_spin_eV": 0.03}, "ground_state": {"method": "r²SCAN+rVV10", "program": "dft", "energy_above_hull_meV_per_atom": 6, "magnetic_order": "antiferromagnetic"}, "notes_on_the_results": {"notes": ["The gap of these bands, 0.45 eV, is well under HSE06's, 1.68, so their edges may be other states than the real ones, or have other shapes.", "The magnetic cell is twice as large as the crystal's primitive cell. That folds the bands, so the next band can be the same one, brought from another wavevector."]}, "run_times": {"this_property": ["r²SCAN+rVV10 single point with band energies, 5 runs (32 atoms, 105 k-points, spin-polarised): from 40 s (bands at 39 k-points) to 1.9 min (bands at 320 k-points) on 16 vCPUs (AMD EPYC), summing to 7.2 min.", "BoltzTraP2, band interpolation and Boltzmann transport (32 atoms, 8 bands, 498 irreducible k-points): 5 s on 4 vCPUs (AMD EPYC).", "Together these used 1.9 vCPU-hours."]}}